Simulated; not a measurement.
{"material": "I4₁/amd CaCrO₄(101) on Fm-3m MgO(100)", "family": "junctions of semiconductors and insulators", "design": {"substrate": "MgO", "film": "CaCrO4", "fit": 1}, "method": "One abrupt interface between two stoichiometric slabs in vacuum, at 0 K, with the film strained to the substrate. Indices are on the axes of each space group's standard setting. Each crystal was relaxed beforehand in r²SCAN+rVV10 in VASP. The learned potential PET-MAD ranked its faces and endings, and with D3 chose the arrangement, and but for magnetic metals and some other magnets set the film's thinning and inner displacements and each slab's far face, which DFT holds as they are. r²SCAN+rVV10 in our DFT code (PAW, 480 eV, dipole correction) relaxed up to 6 Å on each side of the interface, and the same atoms of each slab alone, for up to three pairs of endings. The values are those of the pair with the highest work of separation less the cost of its two cuts, which is the potential's less what the bare slabs gain in DFT. Band edges are those of the unstrained bulk crystals in HSE06, plus any spin–orbit shift from r²SCAN in VASP, lined up by the atoms' potentials in each slab's middle, and followed to the interface along any field there.", "check_against_measurements": {"summary": "The valence offsets were compared with published measurements on 103 pairs, whatever face was measured, and the conduction offsets on 40, many of them derived from measured gaps. They were 0.91 and 0.93 eV off (root mean square). Half of the valence offsets were within 0.38 eV, but 19 missed by over 1 eV, and the worst by 3.9 eV. Sorted afterwards, those with a face that is said to be made neutral by a partly filled plane, or with a warning of a field, did no better than predicting no change, and those with a gap of over 6 eV were about 1.2 eV off. The work and the dipole are unchecked. About a fifth of the library was added after this comparison: most of its magnets, ordered alloys and semimetals, every crystal of over 24 atoms, and those with Pr, Nd or a noble gas.", "properties": {"valence offset": {"bar": "missed, with a mean error in a change of 0.92 eV, against a bar of 0.35 and 1.76 for predicting no change", "least_change_taken_as_resolved": "0.95 eV"}, "conduction offset": {"bar": "missed, with a mean error in a change of 0.70 eV, against a bar of 0.35 and 1.42 for predicting no change", "least_change_taken_as_resolved": "0.95 eV"}}}, "known_limit": "Our DFT code often warns that a k-mesh, which is shifted off Γ, lacks the crystal's symmetry. For 107 bulk crystals with that warning, the HSE06 gaps were within 0.1 eV of VASP's. Its effect on the slabs is untested.", "warnings": ["Nothing tests how far the two crystals would react in time, or whether this interface could be grown. Other faces, endings or oxygen contents can give very different values."], "substrate": {"formula": "MgO", "space_group": "Fm-3m", "lattice_lengths_A": [4.185, 4.185, 4.185], "face": "(100)", "cells_in_the_ending": 1, "outer_planes_before_relaxing": "MgO, MgO at 2.1 Å", "on_the_relaxed_bare_face": "each element's outermost atom lies at a depth of 0.0 Å for O and 0.0 Å for Mg", "hse06_gap_eV": 6.69, "r2scan_rvv10_gap_without_spin_orbit_coupling_eV": 5.78, "spin_orbit_coupling_included": false, "bare_ionisation_energy_eV": 6.3, "bare_electron_affinity_eV": -0.39}, "film": {"formula": "CaCrO4", "space_group": "I4_1/amd", "lattice_lengths_A": [7.217, 7.217, 6.256], "face": "(101)", "cells_in_the_ending": 1, "outer_planes_before_relaxing": "Ca, O₂ at 0.4 Å, O at 0.7 Å, CrO at 1.1 Å", "on_the_relaxed_bare_face": "each element's outermost atom lies at a depth of 0.0 Å for O, 0.0 Å for Ca and 0.7 Å for Cr", "note": "The lattice lengths are the unstrained crystal's, and the bare levels the strained film's.", "hse06_gap_eV": 3.56, "r2scan_rvv10_gap_without_spin_orbit_coupling_eV": 2.47, "spin_orbit_coupling_included": false, "bare_ionisation_energy_eV": 6.75, "bare_electron_affinity_eV": 3.19}, "fit": "2 cells of CaCrO₄(101) on 8 of MgO(100), with [1-1-1] along [011], in 70.0 Å² and 240 atoms; the film is strained by +3.1% and −1.5% in the plane and +0.1% along its normal", "values": {"valence_offset_eV": -1.48, "conduction_offset_eV": -4.61, "work_of_separation_J_per_m2": 0.71, "shortest_distance_across_A": 2.23, "interface_dipole_eV": -1.02, "alignment": "staggered (type II), with the lower conduction edge in CaCrO₄ and the higher valence edge in MgO"}, "standard_errors": {}, "definitions": {"valence_offset_eV": "The film's valence edge less the substrate's.", "conduction_offset_eV": "The film's conduction edge less the substrate's.", "work_of_separation_J_per_m2": "The energy to part the interface into two relaxed slabs, with the film still strained.", "shortest_distance_across_A": "The shortest distance between an atom of the substrate and one of the film.", "interface_dipole_eV": "How far joining raises the film's levels against the substrate's, from where a common vacuum level puts them."}, "search": ["the learned potential PET-MAD, with D3's dispersion, relaxed 32 placings of 2 pairs of endings, and has a work of separation of 1.04 J/m² for this one", "MgO ends, before relaxing and in one cell of its face, in MgO, MgO at 2.1 Å", "CaCrO₄ ends, before relaxing and in one cell of its face, in Ca, O₂ at 0.4 Å, O at 0.7 Å, CrO at 1.1 Å"], "other_endings": ["in the same DFT with CaCrO₄ ending in O, CrO at 1.7 Å, O₂ at 2.4 Å, Ca at 2.8 Å, which ranks 0.49 J/m² behind: valence offset −2.44 eV, conduction offset −5.57 eV, dipole +0.96 eV and work of separation 0.26 J/m², with a bare ionisation energy of 9.70 eV for CaCrO₄ and O–Mg nearest across (its joined cell's furthest atom, of O, moved 0.41 Å; less sure, for charge in r²SCAN's own bands)"], "bonding": "shortest distance across 2.23 Å (O–Mg, the film's atom first); contacts within 1.17 times their covalent radii and 0.7 Å of both atoms' shortest: O–Mg 2.9 per nm² at 2.23–2.35 Å, Ca–O 2.9 per nm² at 2.28–2.32 Å, Ca–Mg 2.9 per nm² at 2.94–3.01 Å", "structure": {"cell_A": [[-5.918, 0.0, 0.0], [-2.959, -11.836, 0.0], [0.0, 0.0, 50.4]], "symbols": "Mg O Mg O Mg O Mg O Mg O Mg O Mg O Mg O Mg O Mg O Mg O Mg O Mg O Mg O Mg O Mg O Mg O Mg O Mg O Mg O Mg O Mg O Mg O Mg O Mg O Mg O Mg O Mg O Mg O Mg O Mg O Mg O Mg O Mg O Mg O Mg O Mg O Mg O Mg O Mg O Mg O Mg O Mg O Mg O Mg O Mg O Mg O Mg O Mg O Mg O Mg O Mg O Mg O Mg O Mg O Mg O Mg O Mg O Mg O Mg O Mg O Mg O Mg O Mg O Mg O Mg O Mg O Mg O Mg O Mg O Mg O Mg O Ca O O O O Cr Cr O O O O Ca Ca O O O O Cr Cr O O O O Ca Ca O O O O Cr Cr O O O O Ca Ca O O O O Cr Cr O O O O Ca Ca O O O O Cr Cr O O O O Ca Ca O O O O Cr Cr O O O O Ca Ca O O O O Cr Cr O O O O Ca Ca O O O O Cr Cr O O O O Ca", "substrate_atoms": 144, "positions_from_the_learned_potential_A": [[-5.92, -8.88, 7.13], [-4.44, -7.4, 7.11], [-4.44, -7.4, 9.22], [-5.92, -8.88, 9.24], [-2.96, -5.92, 11.31], [-4.44, -7.4, 11.33], [-4.44, -7.4, 13.41], [-5.92, -5.92, 13.41], [-5.92, -8.88, 15.5], [-4.44, -7.4, 15.5], [-4.44, -7.4, 17.6], [-2.96, -8.88, 17.6], [-5.92, -8.89, 19.71], [-4.44, -7.4, 19.67], [-4.46, -7.41, 21.79], [-5.93, -8.89, 21.76], [-5.92, -8.84, 24.04], [-4.41, -7.38, 23.82], [-5.92, -5.92, 7.13], [-4.44, -4.44, 7.11], [-4.44, -4.44, 9.22], [-5.92, -5.92, 9.24], [-2.96, -2.96, 11.31], [-4.44, -4.44, 11.33], [-4.44, -4.44, 13.41], [-5.92, -2.96, 13.41], [-5.92, -5.92, 15.5], [-4.44, -4.44, 15.5], [-4.44, -4.44, 17.6], [-2.96, -5.92, 17.6], [-5.91, -5.91, 19.71], [-4.43, -4.44, 19.66], [-4.43, -4.43, 21.83], [-5.89, -5.9, 21.77], [-5.88, -5.93, 23.97], [-4.33, -4.44, 23.98], [-5.92, -2.96, 7.13], [-4.44, -1.48, 7.11], [-4.44, -1.48, 9.22], [-5.92, -2.96, 9.24], [-2.96, -0.0, 11.31], [-4.44, -1.48, 11.33], [-4.44, -1.48, 13.41], [-5.92, -0.0, 13.41], [-5.92, -2.96, 15.5], [-4.44, -1.48, 15.5], [-4.44, -1.48, 17.6], [-2.96, -2.96, 17.6], [-5.91, -2.96, 19.71], [-4.44, -1.48, 19.67], [-4.45, -1.48, 21.82], [-5.9, -2.97, 21.76], [-5.92, -2.94, 24.03], [-4.45, -1.49, 23.84], [-2.96, -8.88, 7.13], [-7.4, -7.4, 7.11], [-7.4, -7.4, 9.22], [-2.96, -8.88, 9.24], [-5.92, -5.92, 11.31], [-7.4, -7.4, 11.33], [-7.4, -7.4, 13.41], [-2.96, -5.92, 13.41], [-2.96, -8.88, 15.5], [-7.4, -7.4, 15.5], [-7.4, -7.4, 17.6], [-5.92, -8.88, 17.6], [-2.96, -8.88, 19.71], [-7.39, -7.4, 19.66], [-7.37, -7.41, 21.78], [-2.96, -8.89, 21.76], [-3.02, -8.84, 23.87], [-7.4, -7.4, 23.8], [-2.96, -5.92, 7.13], [-1.48, -4.44, 7.11], [-1.48, -4.44, 9.22], [-2.96, -5.92, 9.24], [-5.92, -2.96, 11.31], [-1.48, -4.44, 11.33], [-1.48, -4.44, 13.41], [-2.96, -2.96, 13.41], [-2.96, -5.92, 15.5], [-1.48, -4.44, 15.5], [-1.48, -4.44, 17.6], [-5.92, -5.92, 17.6], [-2.95, -5.91, 19.71], [-1.47, -4.44, 19.66], [-1.45, -4.43, 21.82], [-2.95, -5.91, 21.74], [-2.89, -5.98, 23.75], [-1.46, -4.46, 23.89], [-2.96, -2.96, 7.13], [-1.48, -1.48, 7.11], [-1.48, -1.48, 9.22], [-2.96, -2.96, 9.24], [-0.0, -0.0, 11.31], [-1.48, -1.48, 11.33], [-1.48, -1.48, 13.41], [-2.96, -0.0, 13.41], [-2.96, -2.96, 15.5], [-1.48, -1.48, 15.5], [-1.48, -1.48, 17.6], [-5.92, -2.96, 17.6], [-2.96, -2.96, 19.71], [-1.48, -1.48, 19.67], [-1.48, -1.48, 21.77], [-2.95, -2.97, 21.76], [-2.9, -2.88, 23.89], [-1.48, -1.48, 23.75], [-2.96, -0.0, 7.13], [-4.44, -10.36, 7.11], [-4.44, -10.36, 9.22], [-2.96, -0.0, 9.24], [-2.96, -8.88, 11.31], [-4.44, -10.36, 11.33], [-4.44, -10.36, 13.41], [-5.92, -8.88, 13.41], [-2.96, -0.0, 15.5], [-4.44, -10.36, 15.5], [-4.44, -10.36, 17.6], [-0.0, -0.0, 17.6], [-5.93, -11.83, 19.71], [-4.44, -10.36, 19.66], [-4.46, -10.36, 21.82], [-5.94, -11.82, 21.77], [-2.97, -0.01, 23.95], [-4.47, -10.34, 23.86], [-0.0, -0.0, 7.13], [-7.4, -10.36, 7.11], [-7.4, -10.36, 9.22], [-0.0, -0.0, 9.24], [-5.92, -8.88, 11.31], [-7.4, -10.36, 11.33], [-7.4, -10.36, 13.41], [-2.96, -8.88, 13.41], [0.0, 0.0, 15.5], [-7.4, -10.36, 15.5], [-7.4, -10.36, 17.6], [-2.96, -0.0, 17.6], [-2.96, -11.83, 19.71], [-7.4, -10.36, 19.66], [-7.41, -10.36, 21.84], [-2.96, -11.82, 21.76], [-0.08, -0.07, 23.89], [-7.48, -10.36, 24.0], [-2.99, -10.01, 43.28], [-7.23, -8.34, 43.29], [-5.58, -6.2, 43.29], [-2.64, -5.47, 42.77], [-4.64, -8.64, 42.64], [-5.95, -7.62, 42.57], [-2.86, -5.32, 41.18], [-2.68, -10.22, 41.07], [-6.2, -7.42, 40.95], [-5.97, -10.6, 40.44], [-3.15, -6.76, 40.46], [-4.33, -8.85, 40.1], [-7.17, -6.58, 38.9], [-5.43, -4.89, 38.54], [-2.42, -8.68, 38.47], [-5.36, -8.05, 38.16], [-2.99, -5.32, 37.79], [-2.71, -10.13, 37.71], [-5.61, -7.86, 36.53], [-6.82, -6.75, 36.46], [-2.97, -9.94, 36.09], [-4.38, -7.18, 35.69], [-5.91, -9.3, 35.77], [-2.61, -5.51, 35.36], [-4.02, -9.11, 34.15], [-2.25, -7.43, 33.81], [-6.65, -5.31, 33.74], [-8.1, -10.59, 33.42], [-5.73, -7.86, 33.05], [-6.94, -6.75, 32.98], [-8.36, -10.4, 31.8], [-3.65, -9.29, 31.72], [-7.19, -6.56, 31.35], [-7.13, -9.72, 30.96], [-4.21, -5.92, 31.04], [-5.38, -8.03, 30.64], [-2.36, -5.75, 29.48], [-5.16, -9.9, 28.84], [-3.46, -7.89, 29.06], [-6.32, -7.06, 28.55], [-8.41, -10.38, 28.51], [-3.74, -9.3, 28.27], [-6.64, -7.0, 26.94], [-2.2, -6.27, 26.81], [-3.72, -9.09, 26.65], [-5.54, -6.07, 26.14], [-6.62, -8.51, 26.26], [-7.78, -10.54, 26.32], [-4.47, -4.1, 43.28], [-2.79, -2.42, 43.29], [-1.14, -0.28, 43.29], [-7.07, -11.39, 42.77], [-6.12, -2.72, 42.64], [-1.51, -1.7, 42.57], [-7.29, -11.24, 41.18], [-4.16, -4.3, 41.07], [-1.76, -1.5, 40.95], [-1.54, -4.68, 40.44], [-4.63, -0.85, 40.46], [-5.81, -2.93, 40.1], [-2.73, -0.67, 38.9], [-3.95, -10.81, 38.54], [-3.9, -2.77, 38.47], [-0.92, -2.14, 38.16], [-7.43, -11.24, 37.79], [-4.19, -4.21, 37.71], [-1.17, -1.94, 36.53], [-2.38, -0.83, 36.46], [-4.45, -4.02, 36.09], [-5.86, -1.26, 35.69], [-1.47, -3.39, 35.77], [-7.05, -11.42, 35.36], [-5.5, -3.19, 34.15], [-3.73, -1.51, 33.81], [-5.17, -11.22, 33.74], [-3.66, -4.67, 33.42], [-1.29, -1.94, 33.05], [-2.5, -0.84, 32.98], [-3.92, -4.48, 31.8], [-5.13, -3.37, 31.72], [-2.76, -0.64, 31.35], [-2.69, -3.8, 30.96], [-5.69, -0.01, 31.04], [-0.95, -2.1, 30.65], [-6.74, -11.66, 29.53], [-6.69, -3.91, 28.94], [-5.02, -1.86, 28.99], [-1.98, -1.11, 28.35], [-4.05, -4.36, 28.47], [-5.32, -3.31, 28.27], [-1.91, -1.11, 26.71], [-3.05, -0.05, 26.14], [-5.45, -3.16, 26.65], [-0.46, -0.52, 26.16], [-2.35, -2.6, 26.12], [-3.65, -4.59, 26.25]], "relaxed_positions_A": [[-5.92, -8.88, 7.13], [-4.44, -7.4, 7.11], [-4.44, -7.4, 9.22], [-5.92, -8.88, 9.24], [-2.96, -5.92, 11.31], [-4.44, -7.4, 11.33], [-4.44, -7.4, 13.41], [-5.92, -5.92, 13.41], [-5.92, -8.88, 15.5], [-4.44, -7.4, 15.5], [-4.44, -7.4, 17.6], [-2.96, -8.88, 17.6], [-5.92, -8.88, 19.69], [-4.44, -7.4, 19.69], [-4.46, -7.4, 21.78], [-5.93, -8.89, 21.81], [-5.91, -8.84, 23.98], [-4.42, -7.38, 23.85], [-5.92, -5.92, 7.13], [-4.44, -4.44, 7.11], [-4.44, -4.44, 9.22], [-5.92, -5.92, 9.24], [-2.96, -2.96, 11.31], [-4.44, -4.44, 11.33], [-4.44, -4.44, 13.41], [-5.92, -2.96, 13.41], [-5.92, -5.92, 15.5], [-4.44, -4.44, 15.5], [-4.44, -4.44, 17.6], [-2.96, -5.92, 17.6], [-5.92, -5.91, 19.69], [-4.44, -4.44, 19.69], [-4.44, -4.43, 21.8], [-5.9, -5.9, 21.81], [-5.91, -5.93, 23.99], [-4.35, -4.44, 24.04], [-5.92, -2.96, 7.13], [-4.44, -1.48, 7.11], [-4.44, -1.48, 9.22], [-5.92, -2.96, 9.24], [-2.96, -0.0, 11.31], [-4.44, -1.48, 11.33], [-4.44, -1.48, 13.41], [-5.92, 0.0, 13.41], [-5.92, -2.96, 15.5], [-4.44, -1.48, 15.5], [-4.44, -1.48, 17.6], [-2.96, -2.96, 17.6], [-5.91, -2.96, 19.7], [-4.44, -1.48, 19.7], [-4.45, -1.48, 21.81], [-5.91, -2.98, 21.81], [-5.93, -2.94, 23.98], [-4.45, -1.48, 23.88], [-2.96, -8.88, 7.13], [-7.4, -7.4, 7.11], [-7.4, -7.4, 9.22], [-2.96, -8.88, 9.24], [-5.92, -5.92, 11.31], [-7.4, -7.4, 11.33], [-7.4, -7.4, 13.41], [-2.96, -5.92, 13.41], [-2.96, -8.88, 15.5], [-7.4, -7.4, 15.5], [-7.4, -7.4, 17.6], [-5.92, -8.88, 17.6], [-2.96, -8.88, 19.69], [-7.39, -7.4, 19.69], [-7.37, -7.41, 21.78], [-2.96, -8.88, 21.78], [-3.02, -8.84, 23.84], [-7.41, -7.41, 23.85], [-2.96, -5.92, 7.13], [-1.48, -4.44, 7.11], [-1.48, -4.44, 9.22], [-2.96, -5.92, 9.24], [-5.92, -2.96, 11.31], [-1.48, -4.44, 11.33], [-1.48, -4.44, 13.41], [-2.96, -2.96, 13.41], [-2.96, -5.92, 15.5], [-1.48, -4.44, 15.5], [-1.48, -4.44, 17.6], [-5.92, -5.92, 17.6], [-2.96, -5.92, 19.69], [-1.47, -4.44, 19.69], [-1.46, -4.43, 21.8], [-2.96, -5.91, 21.76], [-2.9, -5.98, 23.74], [-1.49, -4.46, 23.95], [-2.96, -2.96, 7.13], [-1.48, -1.48, 7.11], [-1.48, -1.48, 9.22], [-2.96, -2.96, 9.24], [-0.0, -0.0, 11.31], [-1.48, -1.48, 11.33], [-1.48, -1.48, 13.41], [-2.96, 0.0, 13.41], [-2.96, -2.96, 15.5], [-1.48, -1.48, 15.5], [-1.48, -1.48, 17.6], [-5.92, -2.96, 17.6], [-2.96, -2.96, 19.69], [-1.48, -1.48, 19.7], [-1.49, -1.48, 21.78], [-2.96, -2.97, 21.79], [-2.91, -2.88, 23.87], [-1.49, -1.48, 23.8], [-2.96, -0.0, 7.13], [-4.44, -10.36, 7.11], [-4.44, -10.36, 9.22], [-2.96, -0.0, 9.24], [-2.96, -8.88, 11.31], [-4.44, -10.36, 11.33], [-4.44, -10.36, 13.41], [-5.92, -8.88, 13.41], [-2.96, 0.0, 15.5], [-4.44, -10.36, 15.5], [-4.44, -10.36, 17.6], [0.0, 0.0, 17.6], [-5.93, -11.83, 19.7], [-4.45, -10.36, 19.69], [-4.46, -10.36, 21.81], [-5.94, -11.82, 21.8], [-2.97, -0.01, 23.95], [-4.46, -10.35, 23.91], [-0.0, -0.0, 7.13], [-7.4, -10.36, 7.11], [-7.4, -10.36, 9.22], [-0.0, -0.0, 9.24], [-5.92, -8.88, 11.31], [-7.4, -10.36, 11.33], [-7.4, -10.36, 13.41], [-2.96, -8.88, 13.41], [0.0, 0.0, 15.5], [-7.4, -10.36, 15.5], [-7.4, -10.36, 17.6], [-2.96, 0.0, 17.6], [-2.96, -11.83, 19.7], [-7.4, -10.36, 19.69], [-7.41, -10.36, 21.8], [-2.96, -11.82, 21.79], [-0.08, -0.07, 23.86], [-7.47, -10.36, 24.05], [-2.96, -10.02, 43.3], [-7.2, -8.35, 43.31], [-5.55, -6.21, 43.31], [-2.6, -5.48, 42.79], [-4.61, -8.65, 42.66], [-5.92, -7.63, 42.59], [-2.82, -5.33, 41.2], [-2.65, -10.23, 41.09], [-6.17, -7.43, 40.98], [-5.94, -10.61, 40.46], [-3.12, -6.78, 40.48], [-4.3, -8.86, 40.12], [-7.13, -6.59, 38.92], [-5.4, -4.9, 38.57], [-2.39, -8.7, 38.49], [-5.32, -8.06, 38.18], [-2.95, -5.33, 37.81], [-2.68, -10.14, 37.73], [-5.58, -7.87, 36.55], [-6.79, -6.76, 36.48], [-2.94, -9.95, 36.11], [-4.35, -7.19, 35.71], [-5.87, -9.32, 35.79], [-2.57, -5.52, 35.38], [-3.99, -9.12, 34.17], [-2.22, -7.44, 33.83], [-6.61, -5.32, 33.76], [-8.07, -10.6, 33.44], [-5.7, -7.87, 33.07], [-6.9, -6.76, 33.0], [-8.33, -10.41, 31.82], [-3.61, -9.3, 31.74], [-7.16, -6.57, 31.37], [-7.09, -9.73, 30.98], [-4.18, -5.94, 31.06], [-5.35, -8.04, 30.62], [-2.31, -5.76, 29.44], [-5.12, -9.9, 28.95], [-3.41, -7.91, 29.15], [-6.27, -7.04, 28.62], [-8.37, -10.39, 28.53], [-3.7, -9.31, 28.34], [-6.62, -6.99, 27.02], [-2.19, -6.25, 26.95], [-3.76, -9.07, 26.74], [-5.54, -6.08, 26.19], [-6.65, -8.5, 26.37], [-7.83, -10.51, 26.3], [-4.44, -4.11, 43.3], [-2.76, -2.43, 43.31], [-1.11, -0.29, 43.31], [-7.04, -11.4, 42.79], [-6.09, -2.73, 42.66], [-1.48, -1.71, 42.59], [-7.26, -11.25, 41.2], [-4.13, -4.31, 41.09], [-1.73, -1.51, 40.98], [-1.5, -4.69, 40.46], [-4.6, -0.86, 40.48], [-5.78, -2.95, 40.12], [-2.7, -0.68, 38.92], [-3.92, -10.82, 38.57], [-3.87, -2.78, 38.49], [-0.88, -2.15, 38.18], [-7.39, -11.25, 37.81], [-4.16, -4.23, 37.73], [-1.14, -1.95, 36.55], [-2.35, -0.85, 36.48], [-4.42, -4.03, 36.11], [-5.83, -1.27, 35.71], [-1.43, -3.4, 35.79], [-7.01, -11.44, 35.38], [-5.47, -3.2, 34.17], [-3.7, -1.52, 33.83], [-5.13, -11.24, 33.76], [-3.63, -4.69, 33.44], [-1.26, -1.95, 33.07], [-2.47, -0.85, 33.0], [-3.89, -4.49, 31.82], [-5.09, -3.38, 31.74], [-2.72, -0.65, 31.37], [-2.65, -3.81, 30.98], [-5.66, -0.02, 31.06], [-0.93, -2.1, 30.6], [-6.7, -11.68, 29.49], [-6.63, -3.94, 29.01], [-4.96, -1.89, 29.06], [-1.97, -1.13, 28.48], [-3.99, -4.38, 28.5], [-5.26, -3.34, 28.32], [-1.93, -1.1, 26.82], [-3.09, -0.04, 26.3], [-5.42, -3.16, 26.72], [-0.5, -0.53, 26.27], [-2.34, -2.59, 26.23], [-3.62, -4.6, 26.24]], "largest_force_eV_per_A": 0.029}, "run_times": ["structure search with the learned potential PET-MAD and D3 (240 atoms): 345 s on 16 vCPUs (Intel Xeon).", "r²SCAN+rVV10 potentials and edges of a bulk crystal in our DFT code, 2 runs (2 to 12 atoms): 6 s each on 16 vCPUs (Intel Xeon).", "HSE06 band edges of a bulk crystal in our DFT code, 2 runs (2 to 12 atoms): 4 to 11 s each on 16 vCPUs (AMD EPYC, Intel Xeon).", "r²SCAN+rVV10 relaxation of a slab in our DFT code, 5 runs (96 to 240 atoms): 86 to 1,906 s each on 16 vCPUs (AMD EPYC, Intel Xeon).", "r²SCAN+rVV10 single point of a slab in our DFT code, 5 runs (96 to 240 atoms): 28 to 635 s each on 16 vCPUs (AMD EPYC, Intel Xeon)."]}